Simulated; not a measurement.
{"title": "Be dissolved in V₂AlC", "series": ["Be in conducting carbides, between the sites", "Be in conducting carbides, on a metal's site", "Be in conducting carbides, on a non-metal's site", "Guests in V₂AlC, between the sites", "Guests in V₂AlC, on the Al site", "Guests in V₂AlC, on the C site", "Guests in V₂AlC, on the V site"], "method": "Plane-wave PAW DFT in our DFT code, in a neutral periodic cell of the ideal crystal, of fixed size, at 0 K, with no zero-point energy or spin–orbit coupling. The learned potential PET-OMat-S 1.0 proposed starting structures, and gives none of the values. r²SCAN relaxed them with quicker settings: a 2×2×2 k-mesh, a smearing of 0.2 eV, coarser grids, larger cores for a host's late metals, and plane waves that fade out around 390 eV. r²SCAN's energies are single points at those structures, on a 6×6×5 mesh (interpolated from a coarser one) with that cutoff at 390 eV and a search for lower electronic and magnetic states, and are extrapolated from a smearing of 0.1 eV to none. PBEsol, RPBE and optB86b-vdW gave single points on the coarse mesh, with spin only where r²SCAN has moments and with those structures stretched to each one's own lattice, and take r²SCAN's correction for the mesh.", "definitions": "A solution energy is that of putting one guest atom in the crystal, and is positive where that costs energy. The guest comes from hexagonal close-packed Be. A removed host atom joins its own pure element (body-centred cubic V; face-centred cubic Al; diamond), so energies for different sites aren't for one equilibrium. A relaxation volume is by how much the defect would swell the crystal at a fixed shape (which the bulk modulus also assumes), from the cell's pressure. The strain energy is roughly what that swelling would take off the solution energy, and hasn't been taken off.", "known_errors": "These solution energies haven't been checked against measurements. In tests, a final mesh 1.6 times as dense moved 9 solution energies by 0.03 eV on average (0.9% of their size, and 0.06 eV at most). Cells of twice the size moved 15 solution energies by 0.05 eV on average (1.4% of their size, and 0.19 eV at most). VASP in our DFT code's place moved 9 solution energies by 0.01 eV on average (0.3% of their size, and 0.03 eV at most).", "host": {"name": "V₂AlC", "structure": "layered MAX phase", "space_group": "P6_3/mmc (194)", "r²SCAN lattice constants, Å": [2.886, 2.886, 13.119], "r²SCAN bulk modulus, GPa": 185, "supercell": "128 sites, at least 11.54 Å from their images", "formation energy, eV per atom": {"r²SCAN": -0.62, "PBEsol": -0.58, "RPBE": -0.56, "optB86b-vdW": -0.57}}, "sites": {"on the V site": {"solution energy, eV": {"against pure V": {"r²SCAN": 2.07, "PBEsol": 2.07, "RPBE": 1.94, "optB86b-vdW": 1.98}}, "agreement": "r²SCAN, PBEsol, RPBE and optB86b-vdW put it from 1.94 to 2.07 eV, a spread of 6% of r²SCAN's value.", "in r²SCAN": {"guest's nearest atoms' distances, Å": {"C": [1.87, 1.87, 1.87]}, "guest's moment, μB": 0.0, "relaxation volume, Å³": -1.3, "those distances in the perfect crystal, Å": {"C": [2.01, 2.01, 2.01]}, "guest's distance from the site, Å": 0.28, "largest move of a host atom, Å": 0.03, "strain energy of the fixed cell, eV": 0.0, "atoms around the guest (x y z from it, Å)": "C -1.45 0.84 -0.84; C 0.00 -1.67 -0.84; C 1.45 0.84 -0.84; V -1.43 -0.83 -1.96; V 0.00 1.65 -1.96; V 1.43 -0.83 -1.96; V -2.86 0.01 0.28; V -1.42 -2.48 0.28; V -1.44 2.47 0.28; V 1.44 2.47 0.27; V 2.86 0.01 0.27; V 1.42 -2.48 0.28; Al 0.00 1.64 2.44; Al -1.41 -0.82 2.44; Al 1.42 -0.82 2.44; C -2.88 -1.66 -0.83; C 0.00 3.32 -0.83; C 2.88 -1.66 -0.83"}}, "on the Al site": {"solution energy, eV": {"against pure Al": {"r²SCAN": 1.03, "PBEsol": 1.0, "RPBE": 0.95, "optB86b-vdW": 0.99}}, "agreement": "r²SCAN, PBEsol, RPBE and optB86b-vdW put it from 0.95 to 1.03 eV, a spread of 8% of r²SCAN's value.", "in r²SCAN": {"guest's nearest atoms' distances, Å": {"V": [2.7, 2.7, 2.7, 2.7, 2.7, 2.7], "Al": [2.83, 2.83, 2.83, 2.83, 2.83, 2.83]}, "guest's moment, μB": 0.0, "relaxation volume, Å³": -3.8, "those distances in the perfect crystal, Å": {"V": [2.72, 2.72, 2.72, 2.72, 2.72, 2.72], "Al": [2.89, 2.89, 2.89, 2.89, 2.89, 2.89]}, "guest's distance from the site, Å": 0.0, "largest move of a host atom, Å": 0.06, "strain energy of the fixed cell, eV": 0.01, "atoms around the guest (x y z from it, Å)": "V 1.42 0.82 2.14; V 1.43 0.82 -2.14; V 0.00 -1.65 -2.14; V -1.43 0.82 -2.14; V 0.00 -1.65 2.14; V -1.43 0.82 2.14; Al 1.42 -2.45 0.00; Al 2.83 -0.01 0.00; Al 1.41 2.45 0.00; Al -1.41 2.45 0.00; Al -2.83 -0.01 0.00; Al -1.42 -2.45 0.00"}}, "on the C site": {"solution energy, eV": {"against pure C": {"r²SCAN": 3.29, "PBEsol": 3.29, "RPBE": 3.06, "optB86b-vdW": 3.2}}, "agreement": "r²SCAN, PBEsol, RPBE and optB86b-vdW put it from 3.06 to 3.29 eV, a spread of 7% of r²SCAN's value.", "in r²SCAN": {"guest's nearest atoms' distances, Å": {"V": [2.11, 2.11, 2.11, 2.11, 2.11, 2.11]}, "guest's moment, μB": 0.0, "relaxation volume, Å³": 4.7, "those distances in the perfect crystal, Å": {"V": [2.01, 2.01, 2.01, 2.01, 2.01, 2.01]}, "guest's distance from the site, Å": 0.0, "largest move of a host atom, Å": 0.1, "strain energy of the fixed cell, eV": 0.01, "atoms around the guest (x y z from it, Å)": "V 1.52 -0.88 1.17; V -1.52 -0.88 1.18; V 0.00 1.76 1.17; V 1.52 0.88 -1.18; V 0.00 -1.76 -1.17; V -1.52 0.88 -1.17; C 2.89 0.00 0.00; C 1.45 2.50 0.00; C -1.45 -2.50 0.00; C 1.45 -2.50 0.00; C -2.89 0.00 0.00; C -1.45 2.50 0.00"}}, "added, as an interstitial": {"solution energy, eV": {"r²SCAN": 1.91, "PBEsol": 1.92, "RPBE": 1.83, "optB86b-vdW": 1.81}, "agreement": "r²SCAN, PBEsol, RPBE and optB86b-vdW put it from 1.81 to 1.92 eV, a spread of 6% of r²SCAN's value.", "in r²SCAN": {"form": "The guest lies off the sites, 1.66 Å from the nearest.", "guest's nearest atoms' distances, Å": {"Al": [2.1, 2.1, 2.1], "V": [2.65, 2.65, 2.65, 2.65, 2.65, 2.65]}, "guest's moment, μB": 0.0, "relaxation volume, Å³": 6.4, "atoms around the guest (x y z from it, Å)": "Al 1.81 1.05 0.00; Al 0.00 -2.10 0.00; Al -1.81 1.05 0.00; V 1.42 -0.82 -2.08; V 0.00 1.64 -2.08; V 1.42 -0.82 2.08; V 0.00 1.64 2.08; V -1.42 -0.82 -2.08; V -1.42 -0.82 2.08; C 0.00 0.00 -3.24; C 0.00 0.00 3.24; Al 2.94 -1.69 0.00; Al 0.00 3.39 0.00; Al -2.94 -1.70 0.00", "strain energy of the fixed cell, eV": 0.02}}}, "run_times": ["r²SCAN relaxation of the perfect supercell, in our DFT code (128 atoms): 65 s on 16 vCPUs (AMD EPYC).", "r²SCAN single points at the full cutoff, on the fine mesh with a search for lower electronic states, and on the coarse mesh, in our DFT code (128 atoms): 1,558 s on 16 vCPUs (AMD EPYC).", "single points in PBEsol, RPBE, optB86b-vdW, in our DFT code (128 atoms): 207 s on 8 vCPUs (AMD EPYC).", "relaxations of a reference crystal or molecule in each functional, in our DFT code, 10 runs (1 to 8 atoms): 4 to 51 s each on 8 vCPUs (AMD EPYC, Intel Xeon).", "a search for single sites' forms with the learned potential PET-OMat-S 1.0, which only proposes structures, 3 runs (128 atoms): 71 to 81 s each on 4 vCPUs (AMD EPYC).", "r²SCAN relaxations of one site, in our DFT code, 3 runs (128 atoms): 96 to 100 s each on 8 vCPUs (AMD EPYC 9755).", "r²SCAN single points at the full cutoff, on the fine mesh with a search for lower electronic states, and on the coarse mesh, in our DFT code, 6 runs (128 to 129 atoms): 47 to 71 s each on one H100.", "single points in PBEsol, RPBE, optB86b-vdW, in our DFT code, 4 runs (128 to 129 atoms): 11 to 42 s each on one H100.", "a search for forms and paths with the learned potential PET-OMat-S 1.0, which only proposes structures (129 atoms): 863 s on 8 vCPUs (AMD EPYC).", "a stretch of the search for the lowest path, which is many r²SCAN relaxations and elastic bands, in our DFT code (129 atoms): 170 s on one H100."]}